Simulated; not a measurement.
{"property": "how strain changes a point defect's energies", "host": "zinc-blende BN", "formula": "BN", "defect": "an interstitial B", "symbol": "B_i", "method": "Plane-wave PAW DFT, in a supercell of 256 sites with one k-point away from Γ, Gaussian smearing of 0.01 eV and no symmetry, at 0 K and without vibrations, dispersion or spin–orbit coupling. Each charge starts from its own lowest site, structure and spin, which a search of many sites, rebonded shapes and random moves had found in r²SCAN and HSE06, without strain. Other low shapes or spins were tried again here, and any that came lower was taken. HSE06 relaxed the atoms to 0.005 eV/Å without strain, and to 0.01 at each strain of the series. DD-r²SCAN and r²SCAN each moved the atoms again, without strain. Each method has its own lattice and elastic constants, and its cutoff's middle is 510 eV in HSE06, 570 eV in DD-r²SCAN and 570 eV in r²SCAN. DD-r²SCAN is a dielectric-dependent global hybrid on r²SCAN, whose 22.4% of exact exchange is the inverse of r²SCAN's optical permittivity. G₀W₀ gives only the slope of the host's gap, on r²SCAN's orbitals and lattice and among 6×6×6 k-points. Each relaxed cell was searched for lower electronic states, with an open shell's net spin held. A strained one starts from the unstrained structure and magnetic order, so another form may come lower under strain. Dipoles come from the stress less the perfect supercell's, averaged over the defect's own symmetry. Charged formation energies have Kumagai and Oba's correction, with r²SCAN's static permittivity and its slope in the strain. Their dipoles take the band edge's own slope, in place of the program's estimated offset.", "known_error": "Against measurements, and as a share of their mean size, HSE06 missed the volumes of 12 dopants in Si, Ge, GaAs and diamond by 20% on average, the pressure shifts of 16 levels in Si, Ge, GaAs and InP by 19%, and the traceless dipoles of 6 defects in Si and diamond by 26%, with every clear sign right. Most of those levels' shifts are largely the band's own. No other host was checked, and so no oxide or nitride.", "definitions": "Strain and stress are positive in tension. The conventional cell's a lies along x and its b in the plane of x and y, and tensors are listed as xx, yy, zz, yz, xz and xy. The elastic dipole is minus the formation energy's slope in the strain, with the atoms' chemical potentials fixed. The relaxation volume is that energy's slope in the pressure, where 1 Å³ is 6.24 meV/GPa. It's the crystal's change of volume at a fixed number of sites. An atom's listed neighbours are only its nearest, and may leave out bonds that are over about a tenth longer. A charged defect's values depend on where its electrons go, and have the Fermi level tied to the valence band's top unless they name the conduction band. Where a strain splits either edge, dipoles and slopes take its mean, while the series takes the highest valence state and the lowest conduction one. Under biaxial strain the crystal is a film on the named plane with a free face, and under uniaxial stress a bar along the named direction with free sides, both by linear elasticity. Slopes are for the printed orientation under each equivalent plane or direction. The series takes at each sign the one that lowers the energy most, as if the defect could turn. Each charge is oriented and turned by itself, so the difference of two charges' printed slopes needn't be a level's.", "notes": ["By the search it can also take the charge -1, at which it wasn't strained."], "host_crystal": {"space_group": "F-43m", "a_b_c_Å": {"HSE06": [3.596, 3.596, 3.596], "DD-r²SCAN": [3.592, 3.592, 3.592], "r²SCAN": [3.61, 3.61, 3.61]}, "volume_per_atom_Å3": {"HSE06": 5.81, "DD-r²SCAN": 5.79, "r²SCAN": 5.88}, "bulk_modulus_GPa": {"HSE06": 404, "DD-r²SCAN": 411, "r²SCAN": 390}, "elastic_constants_in_HSE06_GPa": {"C11": 841, "C12": 186, "C44": 482}, "band_gap_eV": {"HSE06": 5.8, "DD-r²SCAN": 6.7, "r²SCAN": 5.0}, "gap_under_pressure_meV_per_GPa": {"HSE06": 3.3, "DD-r²SCAN": 3.8, "r²SCAN": 3.3, "G₀W₀": 5.0}, "dipole_to_add_per_unit_charge_for_the_conduction_band_in_HSE06_eV": [1.3, 1.3, 1.3, 0.0, 0.0, 0.0]}, "states": [{"charge": 3, "net_spin_μB": 0, "structure_in_HSE06": {"point_group_within_0.04_Å": "-43m", "in_words": "One B lies between the sites, with 4 N at 1.51 Å.", "nearest_atoms_Å": ["B 0.00 0.00 0.00", "N -0.87 0.87 -0.87", "N 0.87 -0.87 -0.87", "N 0.87 0.87 0.87", "N -0.87 -0.87 0.87"]}, "Bader_charges_and_volumes_in_HSE06": "B +2.32 e and 1.1 Å³; the perfect host's B +2.24 e and 1.5 Å³; the perfect host's N -2.24 e and 10.1 Å³", "elastic_dipole_eV": {"HSE06": [20.0, 20.0, 20.0, 0.0, 0.0, 0.0], "DD-r²SCAN": [20.2, 20.2, 20.2, 0.0, 0.0, 0.0], "r²SCAN": [20.2, 20.2, 20.2, 0.0, 0.0, 0.0]}, "relaxation_volume_Å3": {"HSE06": 7.9, "DD-r²SCAN": 7.9, "r²SCAN": 8.3}, "relaxation_volume_with_the_Fermi_level_at_the_conduction_band_Å3": {"HSE06": 9.5, "DD-r²SCAN": 9.7, "r²SCAN": 9.9}, "slopes_of_the_formation_energy": {"meV_per_%_of_biaxial_strain": {"(0 0 1), (0 1 0), (1 0 0)": {"HSE06": -311, "DD-r²SCAN": -317, "r²SCAN": -319}}, "meV_per_%_of_strain_under_uniaxial_stress": {"[1 1 0], [1 -1 0], [1 0 -1], [0 1 1], [0 1 -1], [1 0 1]": {"HSE06": -157, "DD-r²SCAN": -160, "r²SCAN": -160}}}}, {"charge": 1, "net_spin_μB": 0, "structure_in_HSE06": {"point_group_within_0.04_Å": "-42m", "in_words": "One B lies between the sites, with 2 N at 1.42 Å and 1 B at 1.43 Å. A second has the same distances. A site of B, which in the perfect crystal has 4 neighbours at a mean 1.56 Å, is empty, with 4 N at 1.76 Å from its middle.", "nearest_atoms_Å": ["B 0.71 0.00 0.00", "B -0.71 0.00 0.00", "N -1.12 -0.96 -0.96", "N 1.12 0.96 -0.96", "N 1.12 -0.96 0.96", "N -1.12 0.96 0.96"]}, "elastic_dipole_eV": {"HSE06": [44.5, 19.2, 19.2, 0.0, 0.0, 0.0], "DD-r²SCAN": [45.7, 19.5, 19.5, 0.0, 0.0, 0.0], "r²SCAN": [44.7, 19.0, 19.0, 0.0, 0.0, 0.0]}, "relaxation_volume_Å3": {"HSE06": 11.0, "DD-r²SCAN": 11.0, "r²SCAN": 11.3}, "relaxation_volume_with_the_Fermi_level_at_the_conduction_band_Å3": {"HSE06": 11.5, "DD-r²SCAN": 11.6, "r²SCAN": 11.9}, "slopes_of_the_formation_energy": {"meV_per_%_of_biaxial_strain": {"(0 0 1), (0 1 0)": {"HSE06": -552, "DD-r²SCAN": -568, "r²SCAN": -557}, "(1 0 0)": {"HSE06": -189, "DD-r²SCAN": -193, "r²SCAN": -191}}, "meV_per_%_of_strain_under_uniaxial_stress": {"[1 1 0], [1 -1 0], [1 0 -1], [1 0 1]": {"HSE06": -279, "DD-r²SCAN": -287, "r²SCAN": -280}, "[0 1 1], [0 1 -1]": {"HSE06": -95, "DD-r²SCAN": -97, "r²SCAN": -96}}}}, {"charge": 0, "net_spin_μB": 1, "structure_in_HSE06": {"point_group_within_0.04_Å": "mm2", "in_words": "One N has 3 B at 1.27 to 1.42 Å, and lies 0.70 Å from a site of N, which in the perfect crystal has 4 neighbours at a mean 1.56 Å. One B has 1 N at 1.27 Å and 2 B at 1.55 Å, and lies 0.58 Å from a site of N, which in the perfect crystal has 4 neighbours at a mean 1.56 Å. The largest moments, in μB, are 0.39 on N, 0.13 on B, 0.10 on B and 0.10 on B.", "nearest_atoms_Å": ["N 0.00 0.00 -0.64", "B 0.00 0.00 0.64", "B -0.96 0.96 -1.06", "B 0.96 -0.96 -1.06", "B -1.02 -1.02 1.18", "B 1.02 1.02 1.18"]}, "Bader_charges_and_volumes_in_HSE06": "N -2.05 e and 8.8 Å³; B +0.24 e and 5.6 Å³", "elastic_dipole_eV": {"HSE06": [24.6, 24.6, 44.1, 0.0, 0.0, 4.4], "DD-r²SCAN": [25.1, 25.1, 45.3, 0.0, 0.0, 4.5], "r²SCAN": [24.3, 24.3, 44.1, 0.0, 0.0, 4.3]}, "relaxation_volume_Å3": {"HSE06": 12.3, "DD-r²SCAN": 12.4, "r²SCAN": 12.7}, "slopes_of_the_formation_energy": {"meV_per_%_of_biaxial_strain": {"(0 0 1)": {"HSE06": -297, "DD-r²SCAN": -308, "r²SCAN": -300}, "(0 1 0), (1 0 0)": {"HSE06": -578, "DD-r²SCAN": -596, "r²SCAN": -581}}, "meV_per_%_of_strain_under_uniaxial_stress": {"[1 1 0]": {"HSE06": -193, "DD-r²SCAN": -200, "r²SCAN": -193}, "[1 -1 0]": {"HSE06": -106, "DD-r²SCAN": -111, "r²SCAN": -108}, "[1 0 -1], [0 1 1], [0 1 -1], [1 0 1]": {"HSE06": -292, "DD-r²SCAN": -301, "r²SCAN": -292}}}}], "levels": [{"transition": "(+3/+1)", "above_the_valence_band_eV": {"HSE06": 2.11, "DD-r²SCAN": 2.55, "r²SCAN": 1.5}, "growth_of_its_distance_from_the_valence_band_meV_per_GPa": {"HSE06": 9, "DD-r²SCAN": 10, "r²SCAN": 9}, "growth_of_its_distance_from_the_conduction_band_meV_per_GPa": {"HSE06": -6, "DD-r²SCAN": -6, "r²SCAN": -6}}, {"transition": "(+1/0)", "above_the_valence_band_eV": {"HSE06": 3.79, "DD-r²SCAN": 4.19, "r²SCAN": 3.04}, "growth_of_its_distance_from_the_valence_band_meV_per_GPa": {"HSE06": 8, "DD-r²SCAN": 9, "r²SCAN": 9}, "growth_of_its_distance_from_the_conduction_band_meV_per_GPa": {"HSE06": -5, "DD-r²SCAN": -5, "r²SCAN": -5}}], "agreement_of_the_methods": "Each of the defect's volumes and slopes has 3 methods. Of the 20 that aren't close to zero, they agree on every sign, and their range is a median 3% of the largest size. They agree on the order of the charges' volumes.", "series_in_HSE06": {"hydrostatic_pressure": {"volume_change_%": [-1.5, 0.0, 1.5], "pressure_GPa": [6.24, 0.0, -5.89], "band_gap_eV": [5.824, 5.805, 5.784], "charge_+3": {"change_in_formation_energy_meV": [310, 0, -305], "the_same_at_the_conduction_band_meV": [368, 0, -367], "mean_distance_from_B_to_its_4_nearest_N_Å": [1.506, 1.511, 1.515]}, "charge_+1": {"change_in_formation_energy_meV": [419, 0, -410], "the_same_at_the_conduction_band_meV": [439, 0, -430], "mean_distance_from_B_to_its_2_nearest_N_Å": [1.418, 1.423, 1.427]}, "charge_0": {"change_in_formation_energy_meV": [471, 0, -461], "mean_distance_from_B_to_its_1_nearest_N_Å": [1.271, 1.274, 1.278]}, "(+3/+1)_above_the_valence_band_eV": [2.165, 2.111, 2.058], "(+1/0)_above_the_valence_band_eV": [3.845, 3.793, 3.742]}, "biaxial_strain_on_(0 0 1)_unless_another_is_named": {"strain_%": [-2.0, -1.0, 0.0, 1.0, 2.0], "stress_GPa": [-20.32, -9.8, 0.0, 9.12, 17.6], "volume_change_per_unit_strain": 1.56, "band_gap_eV": [5.566, 5.687, 5.805, 5.522, 5.257], "rise_of_the_valence_top_beyond_its_mean_slope_meV": [110, 52, 0, 95, 186], "what_spin–orbit_coupling_would_add_to_that_rise_meV": [-1, -1, 0, -8, -7], "charge_+3": {"change_in_formation_energy_meV": [962, 473, 0, -34, -86], "the_same_at_the_conduction_band_meV": [247, 121, 0, -882, -1728], "mean_distance_from_B_to_its_4_nearest_N_Å": [1.501, 1.506, 1.511, 1.515, 1.52]}, "charge_+1": {"plane": ["(1 0 0)", "(1 0 0)", null, "(0 0 1)", "(0 0 1)"], "change_in_formation_energy_meV": [492, 241, 0, -457, -919], "the_same_at_the_conduction_band_meV": [253, 124, 0, -740, -1467], "mean_distance_from_B_to_its_2_nearest_N_Å": [1.406, 1.414, 1.423, 1.426, 1.43]}, "charge_0": {"plane": ["(0 0 1)", "(0 0 1)", null, "(0 1 0)", "(0 1 0)"], "change_in_formation_energy_meV": [597, 298, 0, -575, -1143], "mean_distance_from_B_to_its_1_nearest_N_Å": [1.268, 1.271, 1.274, 1.278, 1.281]}, "(+3/+1)_above_the_valence_band_eV": [1.875, 1.995, 2.111, 1.899, 1.694], "(+1/0)_above_the_valence_band_eV": [3.898, 3.849, 3.793, 3.675, 3.569]}, "uniaxial_stress_along_[1 1 0]_unless_another_is_named": {"strain_%": [-1.0, 0.0, 1.0], "stress_GPa": [-9.84, 0.0, 9.25], "volume_change_per_unit_strain": 0.79, "band_gap_eV": [5.718, 5.805, 5.655], "rise_of_the_valence_top_beyond_its_mean_slope_meV": [53, 0, 47], "what_spin–orbit_coupling_would_add_to_that_rise_meV": [-7, 0, -7], "charge_+3": {"change_in_formation_energy_meV": [318, 0, -23], "the_same_at_the_conduction_band_meV": [58, 0, -471], "mean_distance_from_B_to_its_4_nearest_N_Å": [1.508, 1.511, 1.513]}, "charge_+1": {"direction": ["[0 1 1]", null, "[1 1 0]"], "change_in_formation_energy_meV": [149, 0, -253], "the_same_at_the_conduction_band_meV": [62, 0, -402], "mean_distance_from_B_to_its_2_nearest_N_Å": [1.418, 1.423, 1.424]}, "charge_0": {"direction": ["[1 -1 0]", null, "[1 0 -1]"], "change_in_formation_energy_meV": [106, 0, -297], "mean_distance_from_B_to_its_1_nearest_N_Å": [1.273, 1.274, 1.276]}, "(+3/+1)_above_the_valence_band_eV": [2.026, 2.111, 1.996], "(+1/0)_above_the_valence_band_eV": [3.75, 3.793, 3.748]}}, "run_times": ["HSE06 relaxation and search for lower states of the perfect supercell, in the DFT code (256 atoms): 29 s on one H200.", "HSE06 relaxation and search for lower states, in the DFT code, 3 runs (257 atoms): 29 to 36 s each on one H200.", "HSE06 relaxations and searches for lower states under strain of the perfect supercell, in the DFT code (256 atoms): 44 s on one H100.", "HSE06 relaxations and searches for lower states under strain of the perfect supercell, in the DFT code, 7 runs (256 atoms): 42 to 103 s each on one H200.", "HSE06 relaxations and searches for lower states under strain, in the DFT code, 3 runs (257 atoms): 173 to 176 s each on one H200.", "r²SCAN relaxation and search for lower states of the perfect supercell, in the DFT code (256 atoms): 100 s on 8 vCPUs (AMD EPYC).", "r²SCAN relaxation, in the DFT code, 2 runs (257 atoms): 148 to 170 s each on 8 vCPUs (AMD EPYC, Intel Xeon).", "DD-r²SCAN relaxation and search for lower states of the perfect supercell, in the DFT code (256 atoms): 29 s on one H200.", "DD-r²SCAN relaxation and search for lower states, in the DFT code, 3 runs (257 atoms): 30 to 35 s each on one H200.", "r²SCAN relaxation and search for lower states, in the DFT code, 3 runs (257 atoms): 185 to 261 s each on 8 vCPUs (Intel Xeon)."]}